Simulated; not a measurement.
{"material": "F-43m CdTe(100) on Fm-3m PbTe(100)", "family": "junctions of semiconductors and insulators", "design": {"substrate": "PbTe", "film": "CdTe", "fit": 1}, "method": "One abrupt interface between two stoichiometric slabs in vacuum, at 0 K, with the film strained to the substrate. Indices are on the axes of each space group's standard setting. Each crystal was relaxed beforehand in r²SCAN+rVV10 in VASP. The learned potential PET-MAD ranked its faces and endings, and with D3 chose the arrangement, and but for magnetic metals and some other magnets set the film's thinning and inner displacements and each slab's far face, which DFT holds as they are. r²SCAN+rVV10 in our DFT code (PAW, 480 eV, dipole correction) relaxed up to 6 Å on each side of the interface, and the same atoms of each slab alone, for up to three pairs of endings. The values are those of the pair with the highest work of separation less the cost of its two cuts, which is the potential's less what the bare slabs gain in DFT. Band edges are those of the unstrained bulk crystals in HSE06, plus any spin–orbit shift, lined up by the atoms' potentials in each slab's middle, and followed to the interface along any field there. The spin–orbit shifts of PbTe are HSE06's own, on that build. They're how far the whole zone's edges move, against the mean potential, when the coupling is turned on. The spin–orbit shifts of CdTe are from r²SCAN in VASP.", "check_against_measurements": {"summary": "The valence offsets were compared with published measurements on 103 pairs, whatever face was measured, and the conduction offsets on 40, many of them derived from measured gaps. They were 0.91 and 0.93 eV off (root mean square). Half of the valence offsets were within 0.38 eV, but 19 missed by over 1 eV, and the worst by 3.9 eV. Sorted afterwards, those with a face that is said to be made neutral by a partly filled plane, or with a warning of a field, did no better than predicting no change, and those with a gap of over 6 eV were about 1.2 eV off. The work and the dipole are unchecked. About a fifth of the library was added after this comparison: most of its magnets, ordered alloys and semimetals, every crystal of over 24 atoms, and those with Pr, Nd or a noble gas.", "properties": {"valence offset": {"bar": "missed, with a mean error in a change of 0.92 eV, against a bar of 0.35 and 1.76 for predicting no change", "least_change_taken_as_resolved": "0.95 eV"}, "conduction offset": {"bar": "missed, with a mean error in a change of 0.70 eV, against a bar of 0.35 and 1.42 for predicting no change", "least_change_taken_as_resolved": "0.95 eV"}}}, "known_limit": "Our DFT code often warns that a k-mesh, which is shifted off Γ, lacks the crystal's symmetry. For 107 bulk crystals with that warning, the HSE06 gaps were within 0.1 eV of VASP's. Its effect on the slabs is untested.", "warnings": ["Nothing tests how far the two crystals would react in time, or whether this interface could be grown. Other faces, endings or oxygen contents can give very different values."], "caution": "Some of these results are doubtful; see the notes after them.", "substrate": {"formula": "PbTe", "space_group": "Fm-3m", "lattice_lengths_A": [6.508, 6.508, 6.508], "face": "(100)", "cells_in_the_ending": 1, "outer_planes_before_relaxing": "PbTe, PbTe at 3.3 Å", "on_the_relaxed_bare_face": "each element's outermost atom lies at a depth of 0.0 Å for Te and 0.2 Å for Pb", "hse06_gap_eV": 0.2, "r2scan_rvv10_gap_without_spin_orbit_coupling_eV": 1.03, "spin_orbit_coupling_included": true, "bare_ionisation_energy_eV": 4.7, "bare_electron_affinity_eV": 4.5}, "film": {"formula": "CdTe", "space_group": "F-43m", "lattice_lengths_A": [6.527, 6.527, 6.527], "face": "(100)", "cells_in_the_ending": 2, "outer_planes_before_relaxing": "Cd, Te₂ at 1.6 Å", "on_the_relaxed_bare_face": "each element's outermost atom lies at a depth of 0.0 Å for Cd and 0.0 Å for Te", "note": "The lattice lengths are the unstrained crystal's, and the bare levels the strained film's.", "hse06_gap_eV": 1.29, "r2scan_rvv10_gap_without_spin_orbit_coupling_eV": 1.17, "spin_orbit_coupling_included": true, "bare_ionisation_energy_eV": 5.28, "bare_electron_affinity_eV": 3.99}, "fit": "2 cells of CdTe(100) on 2 of PbTe(100), with [001] along [001], in 42.4 Å² and 56 atoms; the film is strained by −0.3% and −0.3% in the plane and +0.6% along its normal", "values": {"valence_offset_eV": -0.1, "conduction_offset_eV": 0.99, "work_of_separation_J_per_m2": 0.56, "shortest_distance_across_A": 3.14, "interface_dipole_eV": 0.48, "alignment": "between types I and II, as the two valence edges are nearly level"}, "standard_errors": {}, "definitions": {"valence_offset_eV": "The film's valence edge less the substrate's.", "conduction_offset_eV": "The film's conduction edge less the substrate's.", "work_of_separation_J_per_m2": "The energy to part the interface into two relaxed slabs, with the film still strained.", "shortest_distance_across_A": "The shortest distance between an atom of the substrate and one of the film.", "interface_dipole_eV": "How far joining raises the film's levels against the substrate's, from where a common vacuum level puts them."}, "search": ["the learned potential PET-MAD, with D3's dispersion, relaxed 32 placings of 2 pairs of endings, and has a work of separation of 0.56 J/m² for this one", "PbTe ends, before relaxing and in one cell of its face, in PbTe, PbTe at 3.3 Å", "CdTe(100) is made neutral by a partly filled outer plane, and ends, before relaxing and in 2 cells of its face, in Cd, Te₂ at 1.6 Å"], "other_endings": null, "bonding": "shortest distance across 3.14 Å (Cd–Te, the film's atom first); contacts within 1.17 times their covalent radii and 0.7 Å of both atoms' shortest: Cd–Te 4.7 per nm² at 3.14 Å, Te–Pb 4.7 per nm² at 3.30 Å", "structure": {"cell_A": [[4.602, 4.602, 0.0], [-4.602, 4.602, 0.0], [0.0, 0.0, 56.0]], "symbols": "Pb Te Pb Te Pb Te Pb Te Pb Te Pb Te Pb Te Pb Te Pb Te Pb Te Pb Te Pb Te Pb Te Pb Te Cd Te Te Cd Cd Te Te Cd Cd Te Te Cd Cd Te Te Cd Cd Te Te Cd Cd Te Te Cd Cd Te Te Cd", "substrate_atoms": 28, "positions_from_the_learned_potential_A": [[-0.01, 0.01, 6.91], [2.3, 2.3, 6.76], [-2.3, 6.9, 9.89], [-0.0, 9.2, 9.99], [0.0, 0.0, 13.28], [2.3, 2.3, 13.28], [2.3, 2.3, 16.53], [0.0, 0.0, 16.53], [0.0, 0.0, 19.79], [2.3, 2.3, 19.79], [-2.3, 6.78, 23.09], [4.55, 4.59, 23.01], [4.33, 4.57, 26.25], [-2.31, 6.73, 26.32], [-0.01, 4.61, 6.91], [2.3, 6.9, 6.76], [-2.3, 2.3, 9.89], [-0.0, 4.6, 9.99], [0.0, 4.6, 13.28], [2.3, 6.9, 13.28], [2.3, 6.9, 16.53], [0.0, 4.6, 16.53], [0.0, 4.6, 19.79], [2.3, 6.9, 19.79], [-2.3, 2.39, 23.1], [0.04, 4.59, 23.01], [0.26, 4.57, 26.25], [-2.31, 2.42, 26.33], [-0.01, 6.87, 49.24], [-0.01, 0.3, 49.2], [-0.01, 4.24, 49.21], [2.29, 4.57, 47.52], [-2.3, 4.56, 47.52], [2.28, 6.87, 45.87], [-2.29, 6.86, 45.87], [-0.01, 6.87, 44.23], [-0.01, 2.27, 44.23], [-0.01, 9.17, 42.59], [-0.01, 4.57, 42.59], [2.29, 4.57, 40.95], [-2.31, 4.57, 40.95], [2.29, 6.87, 39.31], [-2.31, 6.87, 39.31], [-0.01, 6.87, 37.67], [-0.01, 2.27, 37.67], [-0.01, 9.17, 36.03], [-0.01, 4.57, 36.03], [2.29, 4.57, 34.39], [-2.31, 4.57, 34.39], [2.3, 6.88, 32.75], [-2.3, 6.86, 32.75], [-0.0, 6.88, 31.12], [0.0, 2.28, 31.12], [4.3, 4.58, 29.48], [0.28, 4.58, 29.48], [-2.31, 4.58, 28.62]], "relaxed_positions_A": [[-0.01, 0.01, 6.91], [2.3, 2.3, 6.76], [-2.3, 6.9, 9.89], [-0.0, 9.2, 9.99], [0.0, 0.0, 13.28], [2.3, 2.3, 13.28], [2.3, 2.3, 16.53], [0.0, 0.0, 16.53], [0.0, 0.0, 19.79], [2.3, 2.3, 19.79], [-2.3, 6.79, 23.06], [4.54, 4.59, 23.03], [4.38, 4.57, 26.2], [-2.31, 6.72, 26.35], [-0.01, 4.61, 6.91], [2.3, 6.9, 6.76], [-2.3, 2.3, 9.89], [-0.0, 4.6, 9.99], [0.0, 4.6, 13.28], [2.3, 6.9, 13.28], [2.3, 6.9, 16.53], [0.0, 4.6, 16.53], [0.0, 4.6, 19.79], [2.3, 6.9, 19.79], [-2.3, 2.39, 23.06], [0.05, 4.59, 23.03], [0.21, 4.57, 26.2], [-2.31, 2.44, 26.35], [-0.01, 6.88, 49.24], [-0.01, 0.3, 49.21], [-0.0, 4.25, 49.22], [2.29, 4.57, 47.53], [-2.3, 4.57, 47.53], [2.28, 6.87, 45.87], [-2.29, 6.87, 45.87], [-0.01, 6.87, 44.24], [-0.01, 2.27, 44.24], [-0.01, 9.18, 42.6], [-0.01, 4.57, 42.6], [2.3, 4.57, 40.96], [-2.31, 4.57, 40.96], [2.3, 6.87, 39.32], [-2.31, 6.87, 39.32], [-0.01, 6.87, 37.68], [-0.01, 2.27, 37.68], [-0.01, 9.18, 36.03], [-0.01, 4.57, 36.03], [2.3, 4.57, 34.39], [-2.31, 4.57, 34.39], [2.3, 6.89, 32.77], [-2.31, 6.86, 32.77], [-0.0, 6.88, 31.12], [-0.0, 2.28, 31.12], [4.29, 4.58, 29.5], [0.29, 4.58, 29.5], [-2.31, 4.58, 28.65]], "largest_force_eV_per_A": 0.07}, "notes_on_the_results": {"warnings": ["Spin–orbit coupling may close or invert PbTe's gap, so its edges may be out by a few tenths of an eV.", "CdTe's bare levels, and so the dipole, are those of its partly filled plane, and may be far from a real surface's. So may the line-up, where the crystals hardly bond.", "Alone, the slab of CdTe has rearranged, moving an atom of Cd by 1.6 Å. Its bare levels are that slab's, and the work is measured against it.", "The comparison with measurements had no search of the whole zone, and took every spin–orbit shift from r²SCAN, so it doesn't test how the edges of PbTe are found here."], "why_null": "Values of other_endings that aren't known to be sound are left out."}, "run_times": ["structure search with the learned potential PET-MAD and D3 (56 atoms): 111 s on 16 vCPUs (AMD EPYC).", "r²SCAN+rVV10 potentials and edges of a bulk crystal in our DFT code, 2 runs (2 atoms): 4 to 8 s each on 16 vCPUs (AMD EPYC, Intel Xeon).", "HSE06 band edges of a bulk crystal in our DFT code, 2 runs (2 atoms): 7 to 9 s each on 16 vCPUs (AMD EPYC).", "r²SCAN+rVV10 relaxation of a slab in our DFT code, 5 runs (28 to 56 atoms): 28 to 248 s each on 16 vCPUs (AMD EPYC).", "r²SCAN+rVV10 single point of a slab in our DFT code, 5 runs (28 to 56 atoms): 14 to 88 s each on 16 vCPUs (AMD EPYC, Intel Xeon).", "HSE06 band edges of PbTe, at listed points and over the zone, in our DFT code (2 atoms): 8 s on 16 vCPUs (AMD EPYC).", "HSE06 band edges of PbTe over the zone, without and with spin–orbit coupling, each started from r²SCAN, in our DFT code (2 atoms): 23 s on 16 vCPUs (Intel Xeon).", "HSE06 band edges of CdTe, at listed points and over the zone, in our DFT code (2 atoms): 10 s on 16 vCPUs (AMD EPYC)."]}